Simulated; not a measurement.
{"property": "local vibrational modes of a defect", "host": "bixbyite In₂O₃", "formula": "In2O3", "defect": "Si on a site of In paired with Si on a site of In", "symbol": "Si_In–Si_In", "charge": "+2", "space_group_of_the_host": "Ia-3", "series": ["Local modes of Si on a site of In paired with another defect, in bixbyite In₂O₃", "Local modes of Si_In–Si_In in bixbyite In₂O₃, by charge", "Local modes of Si_In–Si_In(+2) across hosts"], "method": "Every value is calculated by DFT, and not measured, in the plane-wave PAW program VASP 6.6.1, and is in the meta-GGA r²SCAN unless it's under another method's name. The cell has 80 sites, on the lattice of r²SCAN in our DFT code, with one mean-value k-point, a cutoff of 500 eV and the PAW files In_d, O_GW_new and Si. Its charge has a uniform background, and its forces no correction for that. Each run began with a rough one in PBEsol, from neutral atoms, whose mismatch in charge can set off a BRMIX warning there. The form and spin that it starts from were the lowest at this charge in HSE06, in a search of many sites, shapes and spins in our DFT code, on an earlier build, in which this charge is stable for some Fermi levels. That leaves out states whose carrier spreads into the host's bands. Such a search misses a lower form in about 4% of cases. r²SCAN relaxed that start, and moved each light atom (Si#2 and Si#1) by ±0.02 Å along three axes. The other force constants began as the perfect supercell's in r²SCAN, with guessed springs for new bonds. Those that a local mode needs were then calculated, by further moves along it, until at least 95% of it lay along calculated moves. That analysis is by our own code. To compare methods, the screened hybrid HSE06 and the GGAs PBEsol and RPBE were each set to relax the defect in that cell, and to move it there along the highest of those modes, up to three (only the highest of a degenerate set), allowing for a small change in their shape. All keep that one lattice. Each method's own would change its values. There is no dispersion term, spin–orbit coupling, temperature or zero-point expansion of the lattice.", "lab_check": "For modes of heavier atoms, r²SCAN passed a check against 45 measured lines in semiconductors, with none in an oxide. It found no mode for one. Its harmonic values of the rest were 2.0% off on average and 9% at worst, and its changes between defects in one host were 8% off, with the right sign in 269 of the 270 that were over 3%. HSE06 was about 2% off, and PBEsol and RPBE 3 to 4% too low. Over both H and heavier atoms, 45 isotope shifts were 4.6% off. Most of the measured lines were read in abstracts, reviews and tables, and no mode in a gap of the host's bands was among them.", "known_error": "In 95 defects in oxides, nitrides and other crystals with wide gaps, a cell of about twice this size changed local modes by 0.5% on average and 2.6% at most, but for one that relaxed otherwise. A 2×2×2 k-mesh changed those of about 120 defects by 0.2% on average and 3% at most. Harder PAW files at 950 eV changed 115 defects' modes by 0.5% on average and 7% at most. Moving every atom changed three defects' by at most 0.2%. A mode near a band's edge can count as local in one cell and not in another, and one can be missed if it's weakly localised, above all in a gap, or if it lies mostly on a displaced neighbour. Under 1,000 cm⁻¹ HSE06's values, which come from its forces, are now and then rough. ", "definitions": "A local mode here lies outside the perfect crystal's phonon bands (over 1% above their top, or in a gap and 2.5% clear of them), and has at least 30% of its kinetic energy on the light atoms and their neighbours. The defect's other atoms may have modes of their own, which are given apart, and only where they were calculated and lie over 2% above the bands. The point group is that of the atoms within about 3 Å of the defect, to 0.05 Å. Modes that it makes degenerate are given as one, at their mean, since the cell's shape and its k-points can split them, and can lower the point group too. Wavenumbers are harmonic unless they're called anharmonic, and are for each element's commonest isotope. Whether a mode shows in infrared absorption or Raman scattering isn't calculated. A light atom's force constants and own wavenumbers are with every other atom held, along its three principal axes, and aren't lines of a spectrum. Its quartiles are those of the wavenumbers among which its kinetic energy along that axis is shared once all atoms move. Inside the host's bands these are rough, since they rest mostly on the perfect crystal's force constants, and are no sharp lines. A small v is a vacancy.", "notes": ["The perfect host's force constants were calculated with the PAW file In_d_GW in place of In_d.", "The partly guessed force constants suggest a further mode above the host's bands, on the defect's other atoms. It wasn't calculated, and may be false.", "It may have further local modes, whose calculation didn't settle.", "PBEsol has no values, as by our test it relaxed to another structure, or put the unpaired electrons elsewhere.", "RPBE has no values, as by our test it relaxed to another structure, or put the unpaired electrons elsewhere."], "structure_in_r²SCAN": {"shape": "One Si lies 0.38 Å from a 6-fold site of In, with 4 O at 1.66 to 1.70 Å. One Si lies 0.38 Å from a 6-fold site of In, with 4 O at 1.67 to 1.71 Å. Those two atoms are 3.68 Å apart.", "point_group": "C1", "atoms_Å": {"Si#1": "0.000 0.000 0.000", "Si#2": "-0.066 2.574 -2.626", "O#3": "1.185 0.808 -0.830", "O#4": "-1.236 1.883 -1.663", "O#5": "-0.952 3.675 -3.535", "O#6": "0.979 -0.927 1.014", "O#7": "-0.839 1.076 1.007", "O#8": "-0.830 -0.923 -1.157", "O#9": "0.915 3.587 -1.679", "O#10": "1.094 1.730 -3.549", "O#11": "-1.388 0.911 -4.146"}, "largest_force_left_eV/Å": 0.006}, "electrons_in_r²SCAN": {"net_spin_μB": 0, "least_gap_within_one_spin_at_the_k_point_eV": 2.12, "energies_of_other_net_spins_above_it_unrelaxed_eV": {"2 μB": 2.23}}, "top_of_the_host's_phonon_bands_in_r²SCAN": "628 cm⁻¹, from the force constants of a perfect cell of 160 sites. Those lack the long-range field of the longest longitudinal optical waves, which may lie higher, or in a gap. Without that field a gap among the optical bands can also close, and a mode in it then isn't listed.", "local_modes": [{"r²SCAN_wavenumber_cm⁻¹": 857, "degeneracy": 1, "lies": "37% above the host's phonon bands", "motion": "It mainly stretches O#3–Si#1.", "shares_of_its_kinetic_energy": {"O#3": 0.61, "Si#1": 0.22, "Si#2": 0.04, "O#4": 0.04, "O#6": 0.04}, "moves_for_a_longest_of_1": {"Si#1": "-0.39 -0.15 0.19", "Si#2": "-0.20 0.01 0.03", "O#3": "0.71 0.50 -0.49", "O#4": "0.17 0.11 -0.17", "O#5": "0.08 -0.11 0.09", "O#6": "0.12 -0.15 0.15", "O#8": "-0.02 -0.04 -0.03", "O#9": "0.04 -0.04 0.02", "O#10": "0.06 -0.03 0.03"}, "changes_of_bonds_with_those_moves": {"Si#2–O#4": -0.42, "Si#2–O#5": -0.26, "Si#2–O#9": 0.1, "Si#2–O#10": 0.2, "Si#1–O#3": 1.44, "Si#1–O#6": 0.27, "Si#1–O#7": -0.21}, "direction_of_Si#1's_move": "23° from a ⟨111⟩ direction", "isotopes_in_r²SCAN": [{"change": "³⁰Si in place of ²⁸Si at Si#2 and Si#1", "wavenumber_cm⁻¹": 850, "shift_cm⁻¹": -7.3}, {"change": "¹⁸O in place of ¹⁶O at O#3", "wavenumber_cm⁻¹": 832, "shift_cm⁻¹": -25.1}], "by_method_cm⁻¹": {"r²SCAN": 857, "HSE06": 862}, "methods'_range_as_%_of_their_mean": 0.6}, {"r²SCAN_wavenumber_cm⁻¹": 805, "degeneracy": 1, "lies": "28% above the host's phonon bands", "motion": "It mainly stretches O#4–Si#2.", "shares_of_its_kinetic_energy": {"O#4": 0.4, "Si#2": 0.33, "O#3": 0.09, "Si#1": 0.06, "O#5": 0.05, "O#10": 0.03}, "moves_for_a_longest_of_1": {"Si#1": "-0.03 -0.20 0.20", "Si#2": "0.61 0.12 -0.31", "O#3": "0.35 0.24 -0.22", "O#4": "-0.67 -0.38 0.64", "O#5": "-0.18 0.24 -0.20", "O#6": "-0.10 0.09 -0.09", "O#7": "-0.07 0.06 -0.06", "O#8": "-0.08 0.03 -0.05", "O#9": "-0.05 -0.09 -0.02", "O#10": "-0.17 0.07 0.17", "O#11": "-0.11 0.01 0.06"}, "changes_of_bonds_with_those_moves": {"Si#2–O#4": 1.65, "Si#2–O#5": 0.44, "Si#2–O#9": -0.34, "Si#2–O#10": -0.76, "Si#1–O#3": 0.7, "Si#1–O#6": -0.37}, "direction_of_Si#2's_move": "21° from a ⟨110⟩ direction", "isotopes_in_r²SCAN": [{"change": "³⁰Si in place of ²⁸Si at Si#2 and Si#1", "wavenumber_cm⁻¹": 797, "shift_cm⁻¹": -8.6}, {"change": "¹⁸O in place of ¹⁶O at O#4", "wavenumber_cm⁻¹": 790, "shift_cm⁻¹": -15.1}], "by_method_cm⁻¹": {"r²SCAN": 805, "HSE06": 813}, "methods'_range_as_%_of_their_mean": 0.9}, {"r²SCAN_wavenumber_cm⁻¹": 800, "degeneracy": 1, "lies": "27% above the host's phonon bands", "shares_of_its_kinetic_energy": {"O#5": 0.52, "Si#2": 0.23, "O#6": 0.12, "Si#1": 0.06, "O#9": 0.03}, "moves_for_a_longest_of_1": {"Si#1": "-0.12 0.13 -0.18", "Si#2": "0.13 -0.39 0.30", "O#3": "0.07 0.02 -0.02", "O#4": "0.04 0.03 -0.05", "O#5": "-0.42 0.66 -0.62", "O#6": "0.23 -0.29 0.30", "O#7": "-0.04 0.04 0.08", "O#8": "0.00 -0.05 0.01", "O#9": "0.13 0.14 0.11", "O#10": "0.03 0.00 -0.06", "O#11": "-0.01 0.01 -0.06"}, "changes_of_bonds_with_those_moves": {"Si#2–O#4": -0.31, "Si#2–O#5": 1.48, "Si#2–O#9": 0.21, "Si#1–O#6": 0.72}, "direction_of_Si#2's_move": "17° from a ⟨110⟩ direction", "isotopes_in_r²SCAN": [{"change": "³⁰Si in place of ²⁸Si at Si#2 and Si#1", "wavenumber_cm⁻¹": 791, "shift_cm⁻¹": -9.1}, {"change": "¹⁸O in place of ¹⁶O at O#5", "no_value": "It then mixes with other modes, or no longer counts as local."}], "by_method_cm⁻¹": {"r²SCAN": 800, "HSE06": 806}, "methods'_range_as_%_of_their_mean": 0.7}, {"r²SCAN_wavenumber_cm⁻¹": 773, "degeneracy": 1, "lies": "23% above the host's phonon bands", "shares_of_its_kinetic_energy": {"O#6": 0.44, "Si#1": 0.24, "Si#2": 0.08, "O#5": 0.08, "O#4": 0.05, "O#8": 0.02}, "moves_for_a_longest_of_1": {"Si#1": "-0.23 0.16 -0.49", "Si#2": "0.08 0.22 -0.23", "O#3": "-0.11 -0.02 0.04", "O#4": "-0.26 -0.09 0.21", "O#5": "0.18 -0.28 0.26", "O#6": "0.50 -0.60 0.62", "O#7": "-0.10 0.13 0.09", "O#8": "0.10 0.12 0.16", "O#9": "-0.05 -0.02 -0.03"}, "changes_of_bonds_with_those_moves": {"Si#2–O#4": 0.62, "Si#2–O#5": -0.65, "Si#2–O#9": -0.11, "Si#2–O#10": -0.1, "Si#1–O#3": -0.27, "Si#1–O#6": 1.51, "Si#1–O#7": 0.26, "Si#1–O#8": -0.58}, "direction_of_Si#1's_move": "26° from a ⟨110⟩ direction", "isotopes_in_r²SCAN": [{"change": "³⁰Si in place of ²⁸Si at Si#2 and Si#1", "wavenumber_cm⁻¹": 765, "shift_cm⁻¹": -8.1}, {"change": "¹⁸O in place of ¹⁶O at O#6", "wavenumber_cm⁻¹": 755, "shift_cm⁻¹": -17.7}]}, {"r²SCAN_wavenumber_cm⁻¹": 751, "degeneracy": 1, "lies": "20% above the host's phonon bands", "motion": "It mainly stretches O#9–Si#2.", "shares_of_its_kinetic_energy": {"O#9": 0.63, "Si#2": 0.21, "O#4": 0.04}, "moves_for_a_longest_of_1": {"Si#1": "0.01 -0.10 -0.05", "Si#2": "-0.26 -0.14 -0.32", "O#4": "-0.15 -0.09 0.18", "O#6": "-0.05 0.07 -0.07", "O#7": "-0.03 0.05 0.03", "O#8": "0.05 0.05 0.08", "O#9": "0.56 0.57 0.60", "O#10": "0.11 -0.11 -0.08", "O#11": "-0.01 -0.07 -0.05"}, "changes_of_bonds_with_those_moves": {"Si#2–O#4": 0.19, "Si#2–O#5": -0.22, "Si#2–O#9": 1.41, "Si#2–O#10": 0.1, "Si#1–O#6": -0.14, "Si#1–O#7": 0.16, "Si#1–O#8": -0.19}, "direction_of_Si#2's_move": "17° from a ⟨111⟩ direction", "isotopes_in_r²SCAN": [{"change": "³⁰Si in place of ²⁸Si at Si#2 and Si#1", "wavenumber_cm⁻¹": 746, "shift_cm⁻¹": -5.6}, {"change": "¹⁸O in place of ¹⁶O at O#9", "wavenumber_cm⁻¹": 724, "shift_cm⁻¹": -27.5}]}, {"r²SCAN_wavenumber_cm⁻¹": 743, "degeneracy": 1, "lies": "18% above the host's phonon bands", "shares_of_its_kinetic_energy": {"Si#1": 0.44, "O#7": 0.3, "O#8": 0.1, "O#6": 0.03}, "moves_for_a_longest_of_1": {"Si#1": "0.18 -0.75 -0.49", "Si#2": "0.00 -0.03 0.14", "O#3": "0.11 0.13 -0.02", "O#4": "0.14 0.13 -0.07", "O#5": "-0.02 0.04 -0.05", "O#6": "-0.17 0.24 -0.14", "O#7": "-0.48 0.67 0.57", "O#8": "0.23 0.34 0.39", "O#9": "-0.13 -0.14 -0.12", "O#11": "0.03 0.07 -0.07"}, "changes_of_bonds_with_those_moves": {"Si#2–O#4": -0.28, "Si#2–O#5": 0.15, "Si#2–O#9": -0.28, "Si#1–O#3": 0.14, "Si#1–O#6": -0.53, "Si#1–O#7": 1.85, "Si#1–O#8": -1.22}, "direction_of_Si#1's_move": "16° from a ⟨110⟩ direction", "isotopes_in_r²SCAN": [{"change": "³⁰Si in place of ²⁸Si at Si#2 and Si#1", "wavenumber_cm⁻¹": 732, "shift_cm⁻¹": -11.2}, {"change": "¹⁸O in place of ¹⁶O at O#7", "wavenumber_cm⁻¹": 734, "shift_cm⁻¹": -9.5}]}, {"r²SCAN_wavenumber_cm⁻¹": 705, "degeneracy": 1, "lies": "12% above the host's phonon bands", "shares_of_its_kinetic_energy": {"O#8": 0.35, "O#7": 0.24, "Si#1": 0.18, "O#6": 0.05}, "moves_for_a_longest_of_1": {"Si#1": "0.53 0.11 0.09", "Si#2": "-0.02 -0.09 -0.06", "O#3": "0.11 0.12 -0.13", "O#4": "0.01 0.09 -0.13", "O#5": "0.06 -0.14 0.15", "O#6": "0.15 -0.29 0.22", "O#7": "-0.51 0.53 0.38", "O#8": "-0.58 -0.52 -0.63", "O#9": "0.03 0.13 0.05", "O#10": "-0.09 0.10 0.04", "O#11": "-0.18 0.05 0.14"}, "changes_of_bonds_with_those_moves": {"Si#2–O#4": -0.13, "Si#2–O#5": -0.19, "Si#2–O#9": 0.22, "Si#2–O#10": -0.19, "Si#1–O#3": -0.18, "Si#1–O#7": 0.95, "Si#1–O#8": 1.38}, "isotopes_in_r²SCAN": [{"change": "³⁰Si in place of ²⁸Si at Si#2 and Si#1", "wavenumber_cm⁻¹": 701, "shift_cm⁻¹": -4.6}]}, {"r²SCAN_wavenumber_cm⁻¹": 697, "degeneracy": 1, "lies": "11% above the host's phonon bands", "motion": "It mainly stretches O#10–Si#2.", "shares_of_its_kinetic_energy": {"O#10": 0.32, "O#11": 0.2, "Si#2": 0.2, "O#4": 0.08, "O#5": 0.02, "O#8": 0.02}, "moves_for_a_longest_of_1": {"Si#1": "0.15 0.02 0.05", "Si#2": "-0.20 0.48 0.30", "O#3": "0.07 -0.04 -0.07", "O#4": "-0.29 -0.26 0.32", "O#5": "-0.04 0.15 -0.21", "O#7": "-0.13 0.12 0.08", "O#8": "-0.15 -0.12 -0.16", "O#9": "0.02 -0.06 -0.04", "O#10": "0.59 -0.57 -0.57", "O#11": "0.62 -0.35 -0.37"}, "changes_of_bonds_with_those_moves": {"Si#2–O#4": 0.38, "Si#2–O#9": -0.38, "Si#2–O#10": 1.53, "Si#1–O#7": 0.22, "Si#1–O#8": 0.37}, "isotopes_in_r²SCAN": [{"change": "³⁰Si in place of ²⁸Si at Si#2 and Si#1", "wavenumber_cm⁻¹": 693, "shift_cm⁻¹": -4.7}]}], "modes_above_the_bands_on_the_defect's_other_atoms": [{"r²SCAN_wavenumber_cm⁻¹": 674, "atom_with_the_largest_share": "O (49%), 2.6 Å from the nearest light atom, with In at 2.05 Å, In at 2.09 Å and In at 2.11 Å"}], "light_atoms_in_r²SCAN": [{"atom": "Si#2", "neighbours_Å": {"O#4": 1.666, "O#5": 1.681, "O#9": 1.698, "O#10": 1.705}, "principal_axes": [{"axis": "-0.87 -0.11 0.49", "force_constant_eV/Å²": 37.9, "own_wavenumber_cm⁻¹": 607, "quartiles_cm⁻¹": [250, 540, 810]}, {"axis": "0.40 -0.75 0.53", "force_constant_eV/Å²": 32.2, "own_wavenumber_cm⁻¹": 559, "quartiles_cm⁻¹": [250, 490, 770]}, {"axis": "0.30 0.66 0.69", "force_constant_eV/Å²": 26.8, "own_wavenumber_cm⁻¹": 511, "quartiles_cm⁻¹": [230, 500, 700]}]}, {"atom": "Si#1", "neighbours_Å": {"O#3": 1.657, "O#6": 1.687, "O#7": 1.696, "O#8": 1.697}, "principal_axes": [{"axis": "-0.50 0.38 0.78", "force_constant_eV/Å²": 34.9, "own_wavenumber_cm⁻¹": 583, "quartiles_cm⁻¹": [260, 540, 740]}, {"axis": "-0.86 -0.30 -0.41", "force_constant_eV/Å²": 33.9, "own_wavenumber_cm⁻¹": 574, "quartiles_cm⁻¹": [250, 510, 710]}, {"axis": "-0.08 0.88 -0.47", "force_constant_eV/Å²": 30.1, "own_wavenumber_cm⁻¹": 541, "quartiles_cm⁻¹": [250, 460, 740]}]}], "bonds_by_method_Å": {"mean from Si#2 to O#4, O#5, O#9 and O#10": {"r²SCAN": 1.687, "HSE06": 1.685}, "mean from Si#1 to O#3, O#6, O#7 and O#8": {"r²SCAN": 1.684, "HSE06": 1.681}}, "host_crystal": {"primitive_cell_Å": ["5.0785 5.0785 5.0785", "5.0785 -5.0785 -5.0785", "-5.0785 5.0785 -5.0785"], "supercell_matrices": {"80 sites": [[1, 0, 1], [0, 1, 1], [-1, -1, 0]]}}, "run_times": ["r²SCAN relaxation, force constants and local modes, in VASP, in the small cell (80 atoms): 11,716 s on 16 vCPUs (AMD EPYC).", "HSE06 relaxation and displacements, in VASP, in the small cell (80 atoms): 4,153 s on 32 vCPUs (AMD EPYC).", "PBEsol relaxation and displacements, in VASP, in the small cell (80 atoms): 1,075 s on 16 vCPUs (AMD EPYC).", "RPBE relaxation and displacements, in VASP, in the small cell (80 atoms): 1,058 s on 16 vCPUs (AMD EPYC).", "r²SCAN single point at another spin, in VASP, in the small cell (80 atoms): 328 s on 16 vCPUs (AMD EPYC)."]}